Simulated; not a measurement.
{"formula": "La3IrPt2Ga3", "space_group": "P-62m", "property": "plasma frequency and Fermi velocity", "method": {"name": "r²SCAN", "program": "The DFT code and BoltzTraP2 26.3.1", "known_error": "In our tests on 28 metals, its plasma frequencies missed the measured ones by 13% in the median and were mostly too high, most of all in the magnets Fe and FeSn, at 1.7 and 2.6 times the measured."}, "notes": ["BoltzTraP2 interpolated the bands from 252 irreducible k-points. The sums over the Fermi surface are at 300 K, without spin–orbit coupling. The plasma frequency is Drude's, unscreened. All electrons are taken to have one mean free path λ, which isn't calculated. Correlations that make electrons heavier are left out."], "structure": {"cell": {"a": 7.295, "c": 4.205}, "sites": [["La", "3f", 0.4139, 0, 0], ["Ir", "1a", 0, 0, 0], ["Pt", "2d", "1/3", "2/3", 0.5], ["Ga", "3g", 0.7769, 0, 0.5]], "relaxed_in": "r²SCAN", "starting_structure": "a guess, made by putting other elements into another crystal's structure, and relaxing or resizing it with learned potentials"}, "values": {"plasma_frequency_eV": 3.41, "rms_fermi_velocity_1e5_m_per_s": 4.33, "resistivity_times_mean_free_path_1e-16_ohm_m2": 18.9, "lowest_plasma_frequency_eV": 3.02, "highest_plasma_frequency_eV": 4.09, "resistivity_times_mean_free_path_along_best_axis_1e-16_ohm_m2": 13.8, "resistivity_times_mean_free_path_along_worst_axis_1e-16_ohm_m2": 23.3}, "ground_state": {"method": "r²SCAN", "program": "dft", "energy_above_hull_meV_per_atom": 0, "magnetic_order": "none"}, "notes_on_the_results": {"notes": ["The plasma frequency is 3.02 eV in the ab plane and 4.09 along c, with a root mean square of 3.41. On their own k-mesh, these sums have 0.51 states per eV and atom at the Fermi level.", "The resistivity times λ is 23.3 × 10⁻¹⁶ Ω m² in the ab plane and 13.8 along c, with a harmonic mean of 18.9."]}, "run_times": {"this_property": ["r²SCAN single point with band energies (9 atoms, 360 k-points, bands at 48 k-points): 35 s on 4 vCPUs (AMD EPYC).", "r²SCAN single point with band energies, 4 runs (9 atoms, 360 k-points): from 16 s (bands at 108 k-points) to 28 s (bands at 320 k-points) on 16 vCPUs (AMD EPYC), summing to 89 s.", "BoltzTraP2, band interpolation and Boltzmann transport, 3 runs (9 atoms): from 4 s (6 bands, 252 irreducible k-points) to 7 s (7 bands, 108 irreducible k-points) on 4 vCPUs (Intel Xeon), summing to 16 s.", "Together these used 27 vCPU-minutes."]}}